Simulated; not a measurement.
{"reaction": "MoO2I2 + Si2H6 → MoO(SiH3O)(SiH3)I2", "what": "Addition in the gas: the Si–SiH3 bond of Si2H6 adds across Mo=O, with SiH3 going to Mo.", "about": "One reaction of two uncharged molecules in the gas. The first is a precursor for atomic layer or chemical vapour deposition, a fragment of one or the product of its earlier exchanges, and the other a co-reactant, etchant, by-product or radical that it may meet. Such reactions run where doses overlap, and are only analogues of those on a surface. The reaction was listed by rule, so the same pair may react faster in another way, and its molecules may never have been made. Each is taken as a monomer, though some, such as BH3 and many of Al's, dimerise. Formulas show which atoms are joined, and no multiple bonds.", "method": {"program": "PySCF 2.15.1, in Gaussian basis sets with density fitting. Elements beyond Kr have scalar-relativistic core potentials, and lighter ones no relativity.", "search": "The learned potential OrbMol-v2 searched each molecule's shapes, conformers and spins. It sought the path from random guesses with the bonds half made, and by drawing the free molecules together, and followed each saddle down on both sides. Isomers of one complex are taken to interconvert freely.", "structures": "The lowest few forms of each molecule and the lowest path's saddles were relaxed in ωB97X-D3(BJ), in def2-TZVP with def2-SVP on C and H. So were that path's intermediates, and the reactants' complex and the deepest one where the potential binds them by over 34 kJ/mol, in one whole spin. That functional also gave the harmonic vibrations (by finite differences), the dipoles, the Mayer bond orders and the Hirshfeld charges, whose free atoms are spherical, spin-restricted Hartree–Fock ones.", "energies": "Single points on those structures in def2-TZVPD, with no counterpoise correction. ωB97M-V is the main method, and each molecule has the spin that is lowest in it. Open shells are unrestricted, and so is a singlet saddle, pair's complex or molecule with a partly filled d shell, where ωB97X-D3(BJ) finds that lower. Those states were tested for stability only in that functional, from which the others start. The d⁰ molecules of Cr, Ru and Os were tested too, unless a doubt says otherwise, but are taken as open shells only where all four functionals prefer that by 8 kJ/mol or more, since exact exchange favours it. Other singlet molecules are restricted and untested. r²SCAN has no exact exchange, and usually puts barriers too low. Spin–orbit coupling is left out, but for the levels of free O, OH and halogen atoms, which are from separate first-order PBE0 runs in our DFT code.", "CCSD(T)": "On restricted Hartree–Fock orbitals with a frozen core, in def2-TZVPP, plus MP2's change on going to def2-QZVPP. It isn't extrapolated to a complete basis. Transition metals' outer s and p shells, and the d shells of Ga to Br and In to I, are correlated in these valence bases with no counterpoise correction, which overbinds their saddles and complexes (by up to 26 kJ/mol, or 39%, in a few tests in MP2).", "thermal_terms": "Ideal gases at 1 bar, of rigid rotors with unscaled harmonic vibrations, each in one conformer. The entropy of modes under about 100 cm⁻¹ is damped by Grimme's formula. All the methods share these terms.", "rates": "Transition-state theory from the free reactants over each saddle, with Eckart's tunnelling. That is in series with their meeting, as hard spheres 5 Å across, and with the products' parting, by detailed balance with such a meeting (or for a single product, with its falling apart at kT/h). They're forward rates, in the limit of high pressure, with any complex in a steady state. An error of 10 kJ/mol changes one eightfold at 300 °C. The shared entropies' error can be tenfold too, and isn't in the spread."}, "known_errors": ["Against measurements on small molecules, ωB97M-V missed three of our five marks. Its reaction enthalpies are off by 7 kJ/mol on average (8%) in 27 cases with no transition metal, which passed, and by 20 (24%) in 14 with one, which missed. Its 16 rates of abstraction are off threefold on average, which passed. Its 12 other rates are off twentyfold, and their changes between like cases by 106%, which missed. The worst are its only two of transition metals: Ti(NMe2)4 with NH3 is ten million times too slow, for no known reason, and Fe(CO)4 with H2, which changes spin, 20,000 times too fast. Its 20 activation energies are off by 7 kJ/mol (42%), which missed. In that order CCSD(T), which lacks that Ti case, is off by 6%, 16%, elevenfold, eightfold and 21%. Four more cases have no calculated rate. Nearly all the rates are of silanes and germanes, and none is of Mo, W, Ru, Rh or Ir, nor of an exchange between centres, a silylation, an addition to an oxo or a transfer of O.", "In 47 random cases with a rate, most of them small, a separate search from other random starts gave one over ten times higher in 1 (2%), by 300,000 times, and over ten times lower in 2.", "DFT refines only the potential's lowest saddle for a stage, unless that fails. "], "molecules": {"MoO2I2": {"spin": "singlet", "charges_e": ["Mo +0.75"], "dipole_D": 1.74, "symmetry_number": 2}, "Si2H6": {"spin": "singlet", "reacting_bonds": ["Si–Si 2.33 Å, order 0.95"], "charges_e": ["Si +0.20"], "dipole_D": 0.0, "symmetry_number": 6}, "MoO(SiH3O)(SiH3)I2": {"spin": "singlet", "reacting_bonds": ["Mo–Si 2.59 Å, order 0.85", "Si–O 1.67 Å, order 0.96"], "charges_e": ["Mo +0.66", "Si +0.37"], "dipole_D": 1.96, "symmetry_number": 1}}, "the_parted_bond_in_the_product": "Si–Si 4.76 Å, order 0.00", "reaction_enthalpy_at_298_K_kJ_mol": {"ωB97M-V": -83.9, "PW6B95-D3(BJ)": -78.1, "PBE0-D3(BJ)": -69.5, "r²SCAN-D4": -48.7, "CCSD(T)": -65.9, "range": "35.2 kJ/mol, 51% of their mean size", "signs": "agree"}, "of_which_zero_point_kJ_mol": 9.3, "reaction_entropy_at_298_K_J_mol_K": -161.3, "ωB97M-V_reaction_free_energy_at_1_bar_kJ_mol": {"100 °C": -22.9, "200 °C": -5.7, "300 °C": 11.5, "400 °C": 28.6}, "paths": [{"whole_spin": "singlet", "tries": 240, "path": "The lowest found. A lower one may exist.", "stages": [{"saddle_between": "the reactants' complex and the product, by descents in DFT", "imaginary_mode_cm-1": "270i", "enthalpy_over_the_free_reactants_at_298_K_kJ_mol": {"ωB97M-V": 124.0, "PW6B95-D3(BJ)": 111.4, "PBE0-D3(BJ)": 116.7, "r²SCAN-D4": 133.0, "CCSD(T)": 130.1, "range": "21.6 kJ/mol, 18% of their mean size", "signs": "agree"}, "of_which_zero_point_kJ_mol": 8.6, "entropy_at_298_K_J_mol_K": -173.7, "parting": ["Si–Si 2.62 Å, order 0.49"], "forming": ["Mo–Si 2.74 Å, order 0.54", "Si–O 2.13 Å, order 0.41"], "other_bonds_between_the_two": ["Mo–Si 2.82 Å, order 0.33"], "charge_on_the_first_reactants_atoms_e": -0.12, "structure_Å": "Mo 0.00 0.00 0.00; I -1.43 2.04 -0.76; I -2.34 -1.32 0.14; O 1.18 -0.04 -1.17; O 0.70 0.38 1.51; Si 1.04 -1.65 2.04; H 1.15 -3.14 1.98; H 0.01 -1.41 3.06; H 2.42 -1.19 2.25; Si 0.56 -2.66 -0.34; H 0.12 -2.38 -1.72; H -0.23 -3.76 0.23; H 2.02 -2.95 -0.37"}]}], "rates": {"°C": [100, 200, 300, 400], "log10_rate_constant_cm3_per_molecule_and_s": {"ωB97M-V": [-32.9, -29.1, -26.6, -24.8], "PW6B95-D3(BJ)": [-31.1, -27.7, -25.5, -23.9], "PBE0-D3(BJ)": [-31.9, -28.3, -25.9, -24.3], "r²SCAN-D4": [-34.1, -30.1, -27.4, -25.5], "CCSD(T)": [-33.8, -29.8, -27.2, -25.3], "range": [3.0, 2.4, 1.9, 1.6]}, "ωB97M-V_log10_chance_per_collision": [-23.4, -19.6, -17.2, -15.4], "ωB97M-V_limited_at_300_°C_by": "a saddle", "ωB97M-V_tunnelling_factor_at_the_highest_saddle": [1.0, 1.0, 1.0, 1.0]}, "doubts": ["A single product has to lose its energy in collisions, so at a reactor's low pressure the rate can be far lower, or the product may fall apart in another way."], "run_times": ["search over shapes, conformers and spins, with the learned potential OrbMol-v2, 3 runs (5 to 13 atoms): 16 to 62 s each on 4 vCPUs (AMD EPYC, Intel Xeon).", "ωB97X-D3(BJ) relaxations and vibrations, and single points in four functionals, in PySCF (5 atoms): 438 s on 8 vCPUs (AMD EPYC).", "ωB97X-D3(BJ) relaxations and vibrations, and single points in four functionals, in PySCF (8 atoms): 60 s on 4 vCPUs (AMD EPYC).", "ωB97X-D3(BJ) relaxations and vibrations, and single points in four functionals, in PySCF (13 atoms): 1,943 s on 16 vCPUs (AMD EPYC).", "search for a reaction's path, with the learned potential OrbMol-v2, 2 runs (13 atoms): 341 to 575 s each on 16 vCPUs (AMD EPYC).", "ωB97X-D3(BJ) saddle search and vibrations, and single points in four functionals, in PySCF (13 atoms): 3,106 s on 16 vCPUs (AMD EPYC).", "CCSD(T) in a triple-zeta basis, and MP2 in that and a quadruple-zeta one, in PySCF, 2 runs (13 atoms): 4,436 to 5,324 s each on 32 vCPUs (AMD EPYC, Intel Xeon).", "CCSD(T) in a triple-zeta basis, and MP2 in that and a quadruple-zeta one, in PySCF (5 atoms): 1,362 s on 8 vCPUs (AMD EPYC).", "CCSD(T) in a triple-zeta basis, and MP2 in that and a quadruple-zeta one, in PySCF (8 atoms): 59 s on 4 vCPUs (AMD EPYC)."]}